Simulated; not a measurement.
{"series": "The wires of Mo3Si (A15) along [111]", "what_changes": "the diameter, and with it the cross-section's shape and any surplus element", "about": "These values are gathered from the members' own records, and the series may have further members that aren't given here. A pair of members is compared in the methods that have both. The methods disagree on it if two put it in opposite orders, each by more than any stated margin, and it's otherwise too close to tell if one is within that margin. Signs are counted likewise. A percentage is null where the mean size is within the margin. Agreement between methods doesn't show that they're right.", "quantities": [{"quantity": "the ballistic conductance per area along [111], in 1/(fΩ m²)", "methods_and_checks": ["Plane-wave DFT in VASP, for perfect, free-standing cuts through the crystal, relaxed in r²SCAN in their shortest repeat, and scaled to each other method's lattice. PBEsol+SOC has spin–orbit coupling. Sizes are nominal. The ballistic conductance counts the open channels at 300 K, and isn't a resistivity. It hasn't been checked against measurements."], "members": [{"member": "0.42 nm, of Mo6Si2", "note": "An atom moved by 1.1 Å from the ideal cut, so this has partly rebuilt itself, and may no longer have the named faces or the crystal's packing. In r²SCAN, PBEsol, RPBE and PBEsol+SOC it has a gap, so only thermal carriers conduct, and their number is very unsure, as these functionals usually underestimate gaps. The work function is then counted from within that gap.", "r²SCAN": 0.0, "PBEsol": 0.0001, "RPBE": 0.0001, "PBEsol+SOC": 0.0001}, {"member": "0.59 nm, of Mo12Si4", "note": "It has moments in r²SCAN, unlike the bulk in these runs. r²SCAN tends to overestimate a metal's moments, so they may be too large or spurious. The methods differ by over half on the largest moment, which is part of their spread. In r²SCAN, PBEsol, RPBE and PBEsol+SOC it has a gap, so only thermal carriers conduct, and their number is very unsure, as these functionals usually underestimate gaps. The work function is then counted from within that gap.", "r²SCAN": 0.0042, "PBEsol": 0.0445, "RPBE": 0.0722, "PBEsol+SOC": 0.0486}], "agreement": {"margin": 0.02, "all methods": {"on_each_member's_sign": {"agree": 0, "disagree": 0, "too_close_to_tell": 2}, "on_each_pair's_order": {"agree": 0, "disagree": 0, "too_close_to_tell": 1}}, "PBEsol against r²SCAN": {"on_each_member's_sign": {"agree": 0, "disagree": 0, "too_close_to_tell": 2}, "on_each_pair's_order": {"agree": 0, "disagree": 0, "too_close_to_tell": 1}, "mean_difference": 0.0202, "mean_absolute_difference_as_percent_of_the_mean_size": null, "mean_absolute_difference_in_changes_between_members_as_percent_of_their_mean_size": null}, "RPBE against r²SCAN": {"on_each_member's_sign": {"agree": 0, "disagree": 0, "too_close_to_tell": 2}, "on_each_pair's_order": {"agree": 0, "disagree": 0, "too_close_to_tell": 1}, "mean_difference": 0.0341, "mean_absolute_difference_as_percent_of_the_mean_size": null, "mean_absolute_difference_in_changes_between_members_as_percent_of_their_mean_size": null}, "PBEsol+SOC against r²SCAN": {"on_each_member's_sign": {"agree": 0, "disagree": 0, "too_close_to_tell": 2}, "on_each_pair's_order": {"agree": 0, "disagree": 0, "too_close_to_tell": 1}, "mean_difference": 0.0222, "mean_absolute_difference_as_percent_of_the_mean_size": null, "mean_absolute_difference_in_changes_between_members_as_percent_of_their_mean_size": null}}}, {"quantity": "the excess energy over the bulk and any surplus element, for the nominal surface, in J/m²", "methods_and_checks": ["Plane-wave DFT in VASP, for perfect, free-standing cuts through the crystal, relaxed in r²SCAN in their shortest repeat, and scaled to each other method's lattice. PBEsol+SOC has spin–orbit coupling. Sizes are nominal. The ballistic conductance counts the open channels at 300 K, and isn't a resistivity. It hasn't been checked against measurements."], "members": [{"member": "0.42 nm, of Mo6Si2", "note": "An atom moved by 1.1 Å from the ideal cut, so this has partly rebuilt itself, and may no longer have the named faces or the crystal's packing. In r²SCAN, PBEsol, RPBE and PBEsol+SOC it has a gap, so only thermal carriers conduct, and their number is very unsure, as these functionals usually underestimate gaps. The work function is then counted from within that gap.", "r²SCAN": 2.79, "PBEsol": 2.97, "RPBE": 2.37}, {"member": "0.59 nm, of Mo12Si4", "note": "It has moments in r²SCAN, unlike the bulk in these runs. r²SCAN tends to overestimate a metal's moments, so they may be too large or spurious. The methods differ by over half on the largest moment, which is part of their spread. In r²SCAN, PBEsol, RPBE and PBEsol+SOC it has a gap, so only thermal carriers conduct, and their number is very unsure, as these functionals usually underestimate gaps. The work function is then counted from within that gap.", "r²SCAN": 3.02, "PBEsol": 3.2, "RPBE": 2.6}], "agreement": {"margin": 0.03, "all methods": {"on_each_member's_sign": {"agree": 2, "disagree": 0}, "on_each_pair's_order": {"agree": 1, "disagree": 0}}, "PBEsol against r²SCAN": {"on_each_member's_sign": {"agree": 2, "disagree": 0}, "on_each_pair's_order": {"agree": 1, "disagree": 0}, "mean_difference": 0.18, "mean_absolute_difference_as_percent_of_the_mean_size": 6.2, "mean_absolute_difference_in_changes_between_members_as_percent_of_their_mean_size": 0.0}, "RPBE against r²SCAN": {"on_each_member's_sign": {"agree": 2, "disagree": 0}, "on_each_pair's_order": {"agree": 1, "disagree": 0}, "mean_difference": -0.42, "mean_absolute_difference_as_percent_of_the_mean_size": 14.5, "mean_absolute_difference_in_changes_between_members_as_percent_of_their_mean_size": 0.0}}}]}